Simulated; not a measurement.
{"material": "R-3m MgCN₂(01-12) on Pa-3 MgTe₂(100)", "family": "junctions of semiconductors and insulators", "design": {"substrate": "MgTe2", "film": "MgCN2", "fit": 1}, "method": "One abrupt interface between two stoichiometric slabs in vacuum, at 0 K, with the film strained to the substrate. Indices are on the axes of each space group's standard setting. Each crystal was relaxed beforehand in r²SCAN+rVV10 in VASP. The learned potential PET-MAD ranked its faces and endings, and with D3 chose the arrangement, and but for magnetic metals and some other magnets set the film's thinning and inner displacements and each slab's far face, which DFT holds as they are. r²SCAN+rVV10 in our DFT code (PAW, 480 eV, dipole correction) relaxed up to 6 Å on each side of the interface, and the same atoms of each slab alone, for up to three pairs of endings. The values are those of the pair with the highest work of separation less the cost of its two cuts, which is the potential's less what the bare slabs gain in DFT. Band edges are those of the unstrained bulk crystals in HSE06, plus any spin–orbit shift from r²SCAN in VASP, lined up by the atoms' potentials in each slab's middle, and followed to the interface along any field there.", "check_against_measurements": {"summary": "The valence offsets were compared with published measurements on 103 pairs, whatever face was measured, and the conduction offsets on 40, many of them derived from measured gaps. They were 0.91 and 0.93 eV off (root mean square). Half of the valence offsets were within 0.38 eV, but 19 missed by over 1 eV, and the worst by 3.9 eV. Sorted afterwards, those with a face that is said to be made neutral by a partly filled plane, or with a warning of a field, did no better than predicting no change, and those with a gap of over 6 eV were about 1.2 eV off. The work and the dipole are unchecked. About a fifth of the library was added after this comparison: most of its magnets, ordered alloys and semimetals, every crystal of over 24 atoms, and those with Pr, Nd or a noble gas.", "properties": {"valence offset": {"bar": "missed, with a mean error in a change of 0.92 eV, against a bar of 0.35 and 1.76 for predicting no change", "least_change_taken_as_resolved": "0.95 eV"}, "conduction offset": {"bar": "missed, with a mean error in a change of 0.70 eV, against a bar of 0.35 and 1.42 for predicting no change", "least_change_taken_as_resolved": "0.95 eV"}}}, "known_limit": "Our DFT code often warns that a k-mesh, which is shifted off Γ, lacks the crystal's symmetry. For 107 bulk crystals with that warning, the HSE06 gaps were within 0.1 eV of VASP's. Its effect on the slabs is untested.", "warnings": ["Nothing tests how far the two crystals would react in time, or whether this interface could be grown. Other faces, endings or oxygen contents can give very different values."], "substrate": {"formula": "MgTe2", "space_group": "Pa-3", "lattice_lengths_A": [7.043, 7.043, 7.043], "face": "(100)", "cells_in_the_ending": 1, "outer_planes_before_relaxing": "Te₂, Mg₂ at 0.8 Å, Te₂ at 1.6 Å", "on_the_relaxed_bare_face": "each element's outermost atom lies at a depth of 0.0 Å for Te and 1.1 Å for Mg", "hse06_gap_eV": 1.74, "r2scan_rvv10_gap_without_spin_orbit_coupling_eV": 1.33, "spin_orbit_coupling_included": true, "bare_ionisation_energy_eV": 5.52, "bare_electron_affinity_eV": 3.78}, "film": {"formula": "MgCN2", "space_group": "R-3m", "lattice_lengths_A": [3.243, 3.243, 14.116], "face": "(01-12)", "cells_in_the_ending": 1, "outer_planes_before_relaxing": "N, MgC at 0.5 Å, N at 0.9 Å, N at 2.6 Å", "on_the_relaxed_bare_face": "each element's outermost atom lies at a depth of 0.0 Å for N, 0.4 Å for C and 0.5 Å for Mg", "note": "The lattice lengths are the unstrained crystal's, and the bare levels the strained film's.", "hse06_gap_eV": 5.03, "r2scan_rvv10_gap_without_spin_orbit_coupling_eV": 4.21, "spin_orbit_coupling_included": false, "bare_ionisation_energy_eV": 6.16, "bare_electron_affinity_eV": 1.13}, "fit": "6 cells of MgCN₂(01-12) on 2 of MgTe₂(100), with [01-1-1] along [011], in 99.2 Å² and 252 atoms; the film is strained by +2.4% and −1.7% in the plane and +0.7% along its normal", "values": {"valence_offset_eV": -1.74, "conduction_offset_eV": 1.55, "work_of_separation_J_per_m2": 0.45, "shortest_distance_across_A": 2.23, "interface_dipole_eV": -1.1, "alignment": "straddling (type I), with the lower conduction edge in MgTe₂ and the higher valence edge in MgTe₂"}, "standard_errors": {}, "definitions": {"valence_offset_eV": "The film's valence edge less the substrate's.", "conduction_offset_eV": "The film's conduction edge less the substrate's.", "work_of_separation_J_per_m2": "The energy to part the interface into two relaxed slabs, with the film still strained.", "shortest_distance_across_A": "The shortest distance between an atom of the substrate and one of the film.", "interface_dipole_eV": "How far joining raises the film's levels against the substrate's, from where a common vacuum level puts them."}, "search": ["the learned potential PET-MAD, with D3's dispersion, relaxed 32 placings, and has a work of separation of 0.47 J/m² for this one", "MgTe₂ ends, before relaxing and in one cell of its face, in Te₂, Mg₂ at 0.8 Å, Te₂ at 1.6 Å", "MgCN₂ ends, before relaxing and in one cell of its face, in N, MgC at 0.5 Å, N at 0.9 Å, N at 2.6 Å"], "other_endings": [], "bonding": "shortest distance across 2.23 Å (N–Mg, the film's atom first); contacts within 1.17 times their covalent radii and 0.7 Å of both atoms' shortest: N–Mg 3.0 per nm² at 2.23–2.27 Å, Mg–Te 4.0 per nm² at 2.87–3.02 Å", "structure": {"cell_A": [[7.043, 7.043, 0.0], [-7.043, 7.043, 0.0], [0.0, 0.0, 56.0]], "symbols": "Te Te Mg Mg Te Te Te Te Mg Mg Te Te Te Te Mg Mg Te Te Te Te Mg Mg Te Te Te Te Mg Mg Te Te Te Te Mg Mg Te Te Te Te Mg Mg Te Te Te Te Mg Mg Te Te Te Te Mg Mg Te Te Te Te Mg Mg Te Te Te Te Mg Mg Te Te Te Te Mg Mg Te Te Te Te Mg Mg Te Te Te Te Mg Mg Te Te N Mg C N N Mg C N N Mg C N N Mg C N N Mg C N N Mg C N N Mg C N N Mg C N N Mg C N N Mg C N N Mg C N N Mg C N N Mg C N N Mg C N N Mg C N N Mg C N N Mg C N N Mg C N N Mg C N N Mg C N N Mg C N N Mg C N N Mg C N N Mg C N N Mg C N N Mg C N N Mg C N N Mg C N N Mg C N N Mg C N N Mg C N N Mg C N N Mg C N N Mg C N N Mg C N N Mg C N N Mg C N N Mg C N N Mg C N N Mg C N N Mg C N N Mg C N", "substrate_atoms": 84, "positions_from_the_learned_potential_A": [[4.35, 6.11, 7.26], [-0.82, 9.63, 7.26], [6.91, 7.02, 8.34], [-3.38, 10.53, 8.33], [-4.32, 7.76, 8.79], [0.8, 4.24, 8.79], [4.34, 4.35, 10.92], [-0.83, 7.88, 10.93], [0.04, 3.55, 11.61], [-3.57, 7.07, 11.61], [2.72, 2.72, 12.45], [0.8, 6.25, 12.45], [4.32, 6.25, 14.37], [-0.8, 9.77, 14.37], [0.0, 0.0, 15.17], [3.52, 3.52, 15.17], [-4.32, 7.84, 15.97], [0.8, 4.32, 15.97], [4.32, 4.32, 17.9], [-0.8, 7.84, 17.9], [0.0, 3.52, 18.69], [-3.52, 7.04, 18.69], [2.72, 2.72, 19.49], [0.8, 6.25, 19.49], [4.32, 6.25, 21.42], [-0.8, 9.77, 21.42], [0.0, 0.0, 22.21], [3.52, 3.52, 22.21], [-4.32, 7.84, 23.01], [0.8, 4.32, 23.01], [4.32, 4.32, 24.94], [-0.8, 7.84, 24.94], [0.05, 3.52, 25.76], [-3.57, 7.06, 25.73], [-4.27, 9.78, 26.61], [0.76, 6.26, 26.61], [4.34, 6.24, 29.02], [-1.01, 9.88, 28.41], [0.03, 14.05, 29.69], [3.5, 3.54, 29.7], [-4.27, 7.8, 29.86], [0.73, 4.41, 29.94], [-2.69, 6.11, 7.26], [-0.82, 2.59, 7.26], [-0.14, 7.02, 8.34], [-3.38, 3.49, 8.33], [2.73, 7.76, 8.79], [0.8, 11.29, 8.79], [-2.7, 4.35, 10.92], [-0.83, 0.83, 10.93], [0.04, 10.59, 11.61], [3.48, 7.07, 11.61], [2.72, 9.77, 12.45], [-6.25, 6.25, 12.45], [-2.72, 6.25, 14.37], [-0.8, 2.72, 14.37], [0.0, 7.04, 15.17], [-3.52, 3.52, 15.17], [2.72, 7.84, 15.97], [0.8, 11.36, 15.97], [-2.72, 4.32, 17.9], [6.25, 7.84, 17.9], [0.0, 10.56, 18.69], [3.52, 7.04, 18.69], [2.72, 9.77, 19.49], [-6.25, 6.25, 19.49], [-2.72, 6.25, 21.42], [-0.8, 2.72, 21.42], [0.0, 7.04, 22.21], [-3.52, 3.52, 22.21], [2.72, 7.84, 23.01], [0.8, 11.36, 23.01], [-2.72, 4.32, 24.94], [6.25, 7.84, 24.94], [-0.04, 10.6, 25.72], [3.51, 6.97, 25.74], [2.7, 9.69, 26.4], [0.75, 13.3, 26.6], [-2.57, 6.23, 28.4], [-0.74, 2.6, 28.47], [-0.2, 7.33, 29.65], [-3.43, 3.53, 28.87], [2.52, 8.21, 29.86], [0.9, 11.31, 29.78], [-5.72, 7.68, 48.74], [1.04, 2.71, 48.26], [-6.53, 6.87, 48.36], [-0.32, 13.09, 47.95], [0.84, 2.51, 46.14], [-4.06, 9.34, 45.74], [-4.66, 6.41, 45.69], [-5.46, 5.61, 45.23], [-4.35, 9.02, 43.58], [1.27, 12.38, 43.09], [-5.18, 8.27, 43.09], [-6.02, 7.52, 42.61], [5.77, 7.39, 40.95], [-6.22, 7.24, 40.47], [1.41, 3.12, 40.47], [-4.13, 7.07, 39.98], [-6.42, 6.94, 38.33], [-4.33, 6.78, 37.84], [-0.22, 13.24, 37.84], [-4.58, 8.97, 37.36], [0.07, 1.82, 35.71], [-4.85, 8.66, 35.21], [-5.45, 5.71, 35.17], [0.79, 11.97, 34.7], [-5.24, 8.4, 32.99], [0.56, 11.63, 32.62], [-6.06, 7.67, 32.46], [-6.87, 6.93, 31.91], [-2.2, 11.2, 48.74], [4.57, 6.23, 48.26], [-3.01, 10.39, 48.36], [-3.84, 9.57, 47.95], [4.36, 6.03, 46.14], [-0.54, 12.87, 45.74], [-1.13, 9.93, 45.69], [-1.94, 9.13, 45.23], [-0.82, 12.54, 43.58], [-2.25, 8.86, 43.09], [-1.66, 11.79, 43.09], [-2.5, 11.05, 42.61], [2.25, 3.87, 40.95], [-2.7, 10.76, 40.47], [4.93, 6.65, 40.47], [-0.61, 10.59, 39.98], [-2.9, 10.46, 38.33], [-0.8, 10.31, 37.84], [-3.74, 9.71, 37.84], [-1.06, 12.49, 37.36], [3.6, 5.33, 35.7], [-1.32, 12.17, 35.23], [-1.92, 9.25, 35.13], [-2.71, 8.49, 34.59], [-1.61, 11.89, 32.92], [-2.99, 8.15, 32.48], [-2.42, 11.14, 32.4], [-3.24, 10.39, 31.87], [-1.02, 2.99, 48.74], [-1.3, 5.06, 48.26], [-1.84, 2.18, 48.36], [4.38, 8.4, 47.95], [-1.51, 4.86, 46.14], [0.63, 4.65, 45.74], [0.04, 1.71, 45.69], [-0.77, 0.92, 45.23], [0.35, 4.32, 43.58], [5.97, 7.69, 43.09], [-0.49, 3.58, 43.09], [-1.33, 2.83, 42.61], [3.42, 9.74, 40.95], [-1.53, 2.54, 40.47], [-0.94, 5.47, 40.47], [0.57, 2.38, 39.98], [-1.73, 2.25, 38.33], [0.37, 2.09, 37.84], [4.48, 8.54, 37.84], [0.12, 4.27, 37.36], [-2.31, 4.17, 35.7], [-0.17, 3.97, 35.26], [-0.7, 1.0, 35.25], [5.56, 7.23, 34.77], [-0.44, 3.72, 33.14], [5.24, 7.08, 32.7], [-1.23, 2.9, 32.68], [-2.01, 2.09, 32.22], [2.5, 6.51, 48.74], [2.22, 8.58, 48.26], [1.68, 5.7, 48.36], [0.86, 4.88, 47.95], [2.02, 8.38, 46.14], [4.15, 8.17, 45.74], [3.56, 5.23, 45.69], [2.76, 4.44, 45.23], [3.87, 7.85, 43.58], [2.45, 4.17, 43.09], [3.03, 7.1, 43.09], [2.19, 6.35, 42.61], [-0.1, 6.22, 40.95], [2.0, 6.06, 40.47], [2.58, 8.99, 40.47], [4.09, 5.9, 39.98], [1.79, 5.77, 38.33], [3.89, 5.61, 37.84], [0.96, 5.02, 37.84], [3.64, 7.8, 37.36], [1.25, 7.68, 35.71], [3.39, 7.49, 35.27], [2.81, 4.52, 35.24], [2.02, 3.72, 34.78], [3.2, 7.23, 33.14], [1.66, 3.55, 32.7], [2.34, 6.43, 32.78], [1.49, 5.65, 32.45], [-3.37, 5.34, 48.74], [-3.65, 7.4, 48.26], [-4.19, 4.52, 48.36], [2.03, 10.74, 47.95], [-3.85, 7.2, 46.14], [-1.72, 7.0, 45.74], [-2.31, 4.06, 45.69], [-3.11, 3.27, 45.23], [-2.0, 6.67, 43.58], [3.62, 10.04, 43.09], [-2.84, 5.92, 43.09], [-3.68, 5.18, 42.61], [1.07, 12.09, 40.95], [-3.87, 4.89, 40.47], [-3.29, 7.82, 40.47], [-1.78, 4.73, 39.98], [-4.08, 4.59, 38.33], [-1.98, 4.44, 37.84], [2.13, 10.89, 37.84], [-2.23, 6.62, 37.36], [-4.64, 6.5, 35.64], [-2.51, 6.32, 35.21], [-3.11, 3.38, 35.24], [3.13, 9.63, 34.78], [-2.72, 6.07, 32.95], [2.96, 9.33, 32.66], [-3.54, 5.23, 32.59], [-4.36, 4.38, 32.28], [0.15, 8.86, 48.74], [-0.13, 10.93, 48.26], [-0.66, 8.05, 48.36], [-1.49, 7.22, 47.95], [-0.33, 10.73, 46.14], [1.8, 10.52, 45.74], [1.21, 7.58, 45.69], [0.41, 6.79, 45.23], [1.52, 10.19, 43.58], [0.1, 6.51, 43.09], [0.69, 9.44, 43.09], [-0.15, 8.7, 42.61], [-2.45, 8.57, 40.95], [-0.35, 8.41, 40.47], [0.23, 11.34, 40.47], [1.74, 8.25, 39.98], [-0.55, 8.12, 38.33], [1.54, 7.96, 37.84], [-1.39, 7.37, 37.84], [1.29, 10.14, 37.36], [-1.13, 10.01, 35.66], [1.01, 9.8, 35.22], [0.42, 6.91, 35.25], [-0.41, 6.15, 34.79], [0.67, 9.41, 32.98], [-0.59, 5.81, 32.72], [-0.03, 8.63, 32.36], [-0.74, 7.83, 31.73]], "relaxed_positions_A": [[4.35, 6.11, 7.26], [-0.82, 9.63, 7.26], [6.91, 7.02, 8.34], [-3.38, 10.53, 8.33], [-4.32, 7.76, 8.79], [0.8, 4.24, 8.79], [4.34, 4.35, 10.92], [-0.83, 7.88, 10.93], [0.04, 3.55, 11.61], [-3.57, 7.07, 11.61], [2.72, 2.72, 12.45], [0.8, 6.25, 12.45], [4.32, 6.25, 14.37], [-0.8, 9.77, 14.37], [0.0, 0.0, 15.17], [3.52, 3.52, 15.17], [-4.32, 7.84, 15.97], [0.8, 4.32, 15.97], [4.32, 4.32, 17.9], [-0.8, 7.84, 17.9], [0.0, 3.52, 18.69], [-3.52, 7.04, 18.69], [2.72, 2.72, 19.49], [0.8, 6.25, 19.49], [4.32, 6.25, 21.42], [-0.8, 9.77, 21.42], [0.0, 0.0, 22.21], [3.52, 3.52, 22.21], [-4.32, 7.84, 23.01], [0.8, 4.32, 23.01], [4.32, 4.32, 24.94], [-0.8, 7.84, 24.94], [0.05, 3.52, 25.75], [-3.57, 7.06, 25.72], [-4.27, 9.8, 26.61], [0.76, 6.28, 26.62], [4.34, 6.24, 29.16], [-1.01, 9.86, 28.43], [0.05, 14.07, 29.71], [3.51, 3.54, 29.73], [-4.24, 7.8, 29.9], [0.71, 4.39, 29.99], [-2.69, 6.11, 7.26], [-0.82, 2.59, 7.26], [-0.14, 7.02, 8.34], [-3.38, 3.49, 8.33], [2.73, 7.76, 8.79], [0.8, 11.29, 8.79], [-2.7, 4.35, 10.92], [-0.83, 0.83, 10.93], [0.04, 10.59, 11.61], [3.48, 7.07, 11.61], [2.72, 9.77, 12.45], [-6.25, 6.25, 12.45], [-2.72, 6.25, 14.37], [-0.8, 2.72, 14.37], [0.0, 7.04, 15.17], [-3.52, 3.52, 15.17], [2.72, 7.84, 15.97], [0.8, 11.36, 15.97], [-2.72, 4.32, 17.9], [6.25, 7.84, 17.9], [0.0, 10.56, 18.69], [3.52, 7.04, 18.69], [2.72, 9.77, 19.49], [-6.25, 6.25, 19.49], [-2.72, 6.25, 21.42], [-0.8, 2.72, 21.42], [0.0, 7.04, 22.21], [-3.52, 3.52, 22.21], [2.72, 7.84, 23.01], [0.8, 11.36, 23.01], [-2.72, 4.32, 24.94], [6.25, 7.84, 24.94], [-0.04, 10.61, 25.71], [3.5, 6.97, 25.68], [2.69, 9.69, 26.39], [0.74, 13.32, 26.62], [-2.57, 6.22, 28.44], [-0.74, 2.61, 28.49], [-0.19, 7.35, 29.67], [-3.45, 3.54, 28.86], [2.53, 8.23, 29.92], [0.88, 11.3, 29.8], [-5.71, 7.67, 48.79], [1.05, 2.7, 48.3], [-6.53, 6.86, 48.41], [-0.31, 13.08, 47.99], [0.85, 2.5, 46.19], [-4.06, 9.34, 45.78], [-4.65, 6.4, 45.73], [-5.46, 5.6, 45.28], [-4.34, 9.01, 43.62], [1.28, 12.37, 43.14], [-5.18, 8.26, 43.14], [-6.02, 7.52, 42.65], [5.77, 7.38, 41.0], [-6.22, 7.23, 40.51], [1.41, 3.11, 40.51], [-4.12, 7.06, 40.03], [-6.42, 6.93, 38.37], [-4.32, 6.77, 37.88], [-0.21, 13.23, 37.88], [-4.57, 8.96, 37.4], [0.07, 1.81, 35.77], [-4.85, 8.64, 35.24], [-5.44, 5.7, 35.22], [0.79, 11.96, 34.74], [-5.22, 8.39, 33.06], [0.56, 11.65, 32.64], [-6.04, 7.64, 32.53], [-6.84, 6.88, 31.97], [-2.19, 11.2, 48.79], [4.57, 6.22, 48.3], [-3.01, 10.38, 48.41], [-3.83, 9.56, 47.99], [4.37, 6.02, 46.19], [-0.54, 12.86, 45.78], [-1.13, 9.92, 45.73], [-1.93, 9.13, 45.28], [-0.82, 12.53, 43.62], [-2.24, 8.85, 43.14], [-1.66, 11.78, 43.14], [-2.5, 11.04, 42.65], [2.25, 3.86, 41.0], [-2.7, 10.75, 40.51], [4.93, 6.64, 40.51], [-0.6, 10.59, 40.03], [-2.9, 10.45, 38.37], [-0.8, 10.3, 37.88], [-3.73, 9.71, 37.88], [-1.05, 12.48, 37.4], [3.6, 5.33, 35.75], [-1.33, 12.15, 35.25], [-1.91, 9.24, 35.18], [-2.7, 8.48, 34.64], [-1.62, 11.87, 33.01], [-2.97, 8.15, 32.51], [-2.43, 11.12, 32.47], [-3.24, 10.36, 31.94], [-1.02, 2.98, 48.79], [-1.3, 5.05, 48.3], [-1.83, 2.17, 48.41], [4.38, 8.39, 47.99], [-1.5, 4.85, 46.19], [0.64, 4.64, 45.78], [0.04, 1.7, 45.73], [-0.76, 0.91, 45.28], [0.35, 4.31, 43.62], [5.97, 7.68, 43.14], [-0.48, 3.57, 43.14], [-1.32, 2.82, 42.65], [3.42, 9.73, 41.0], [-1.52, 2.53, 40.51], [-0.93, 5.46, 40.51], [0.57, 2.37, 40.03], [-1.72, 2.24, 38.37], [0.37, 2.08, 37.88], [4.48, 8.53, 37.88], [0.12, 4.26, 37.4], [-2.3, 4.17, 35.75], [-0.16, 3.96, 35.29], [-0.7, 1.0, 35.29], [5.57, 7.22, 34.81], [-0.43, 3.72, 33.2], [5.25, 7.06, 32.7], [-1.22, 2.89, 32.73], [-1.99, 2.08, 32.27], [2.5, 6.5, 48.79], [2.22, 8.57, 48.3], [1.69, 5.69, 48.41], [0.86, 4.87, 47.99], [2.02, 8.37, 46.19], [4.16, 8.16, 45.78], [3.57, 5.23, 45.73], [2.76, 4.43, 45.28], [3.88, 7.84, 43.62], [2.45, 4.16, 43.14], [3.04, 7.09, 43.14], [2.2, 6.34, 42.65], [-0.1, 6.21, 41.0], [2.0, 6.05, 40.51], [2.59, 8.98, 40.51], [4.09, 5.89, 40.03], [1.8, 5.76, 38.37], [3.9, 5.6, 37.88], [0.96, 5.01, 37.88], [3.64, 7.79, 37.4], [1.26, 7.67, 35.76], [3.4, 7.48, 35.29], [2.81, 4.52, 35.29], [2.02, 3.71, 34.83], [3.21, 7.23, 33.19], [1.67, 3.53, 32.73], [2.36, 6.42, 32.84], [1.51, 5.63, 32.5], [-3.37, 5.33, 48.79], [-3.65, 7.4, 48.3], [-4.18, 4.52, 48.41], [2.03, 10.74, 47.99], [-3.85, 7.19, 46.19], [-1.71, 6.99, 45.78], [-2.3, 4.05, 45.73], [-3.11, 3.26, 45.28], [-1.99, 6.66, 43.62], [3.63, 10.03, 43.14], [-2.83, 5.91, 43.14], [-3.67, 5.17, 42.65], [1.08, 12.08, 41.0], [-3.87, 4.88, 40.51], [-3.28, 7.81, 40.51], [-1.77, 4.72, 40.03], [-4.07, 4.58, 38.37], [-1.97, 4.43, 37.88], [2.13, 10.88, 37.88], [-2.23, 6.61, 37.4], [-4.64, 6.49, 35.7], [-2.51, 6.31, 35.22], [-3.11, 3.37, 35.29], [3.13, 9.62, 34.82], [-2.7, 6.06, 33.01], [2.97, 9.32, 32.67], [-3.53, 5.22, 32.66], [-4.35, 4.39, 32.34], [0.16, 8.85, 48.79], [-0.12, 10.92, 48.3], [-0.66, 8.04, 48.41], [-1.49, 7.21, 47.99], [-0.33, 10.72, 46.19], [1.81, 10.51, 45.78], [1.22, 7.57, 45.73], [0.41, 6.78, 45.28], [1.53, 10.18, 43.62], [0.1, 6.5, 43.14], [0.69, 9.44, 43.14], [-0.15, 8.69, 42.65], [-2.45, 8.56, 41.0], [-0.35, 8.4, 40.51], [0.24, 11.33, 40.51], [1.75, 8.24, 40.03], [-0.55, 8.11, 38.37], [1.55, 7.95, 37.88], [-1.39, 7.36, 37.88], [1.3, 10.13, 37.4], [-1.13, 10.0, 35.73], [1.01, 9.79, 35.24], [0.43, 6.91, 35.3], [-0.4, 6.14, 34.84], [0.66, 9.42, 33.06], [-0.58, 5.8, 32.74], [-0.03, 8.63, 32.42], [-0.73, 7.83, 31.78]], "largest_force_eV_per_A": 0.055}, "run_times": ["structure search with the learned potential PET-MAD and D3 (252 atoms): 860 s on 16 vCPUs (AMD EPYC).", "r²SCAN+rVV10 potentials and edges of a bulk crystal in our DFT code, 2 runs (4 to 12 atoms): 4 to 6 s each on 16 vCPUs (AMD EPYC).", "HSE06 band edges of a bulk crystal in our DFT code, 2 runs (4 to 12 atoms): 6 to 18 s each on 16 vCPUs (AMD EPYC).", "r²SCAN+rVV10 relaxation of a slab in our DFT code, 3 runs (84 to 252 atoms): 56 to 1,089 s each on 16 vCPUs (AMD EPYC, Intel Xeon).", "r²SCAN+rVV10 single point of a slab in our DFT code, 3 runs (84 to 252 atoms): 28 to 213 s each on 16 vCPUs (AMD EPYC, Intel Xeon)."]}